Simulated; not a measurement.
{"material": "Pm-3m ScAl₃(100) on C2/m Al₂O₃(100)", "family": "metals on semiconductors and insulators", "design": {"substrate": "Al2O3 C2/m", "film": "ScAl3", "fit": 1}, "method": "One abrupt interface between two stoichiometric slabs in vacuum, at 0 K, with the film strained to the substrate. Indices are on the axes of each space group's standard setting. Each crystal was relaxed beforehand in r²SCAN+rVV10 in VASP. The learned potential PET-MAD ranked its faces and endings, and with D3 chose the arrangement, and but for magnetic metals and some other magnets set the film's thinning and inner displacements and each slab's far face, which DFT holds as they are. r²SCAN+rVV10 in our DFT code (PAW, 480 eV, dipole correction) relaxed up to 6 Å on each side of the interface, and the same atoms of each slab alone, for up to three pairs of endings. The values are those of the pair with the highest work of separation less the cost of its two cuts, which is the potential's less what the bare slabs gain in DFT. Band edges are those of the unstrained bulk crystals in HSE06, plus any spin–orbit shift from r²SCAN in VASP, lined up by the atoms' potentials in each slab's middle, and followed to the interface along any field there.", "check_against_measurements": {"summary": "The barriers were compared with published measurements on 249 pairs, whatever face was measured and with a pair's two barriers related by its measured gap, and were 0.45 eV off for electrons and 0.53 for holes (root mean square), with the largest misses on wide gaps. Their differences between two substrates under one metal beat predicting none, though for electrons only narrowly without the gaps of over 5 eV, but those between two metals on one substrate didn't: they were 0.44 eV off against 0.38, though 70% of those measured at 0.2 eV or more had the right sign. The works were compared with those of 62 pairs, mostly from liquid drops on ceramics or glass and then raised by 28% (the median by which the solid metals' calculated surface energies exceed their liquids' measured surface tensions), and were 0.76 J/m² too high on average, most of all on nitrides, SiC and diamond, and their differences were worse than predicting none (1.04 against 0.54 J/m²). The dipole is unchecked. Where two metals' barriers were calculated to differ by 0.65 eV or more, the measured difference was typically a third of that, so a ranking of metals is the calculation's, and may not hold in real contacts. The 25 electron barriers that were calculated at 0.6 eV or less, with 1.5 eV or more for holes, were 0.5 eV too low on average. About a fifth of the library was added after this comparison: most of its magnets, ordered alloys and semimetals, every crystal of over 24 atoms, and those with Pr, Nd or a noble gas. Eleven electron barriers with those metals, seven of them Cr's, were then 0.77 eV off, or 0.43 without Cr on BN, which was 2.2 eV too low. Three more were stopped unfinished.", "properties": {"electron barrier": {"bar": "missed, with an error in a change of substrate of 0.63 eV, against a bar of 0.40 and 1.31 for predicting no change", "least_change_taken_as_resolved": "0.65 eV"}, "hole barrier": {"bar": "missed, with an error in a change of substrate of 0.80 eV, against a bar of 0.40 and 1.71 for predicting no change", "least_change_taken_as_resolved": "0.8 eV"}}, "failed": {"a barrier's change between two metals on one substrate": "an error of 0.44 eV, against a bar of 0.40 and 0.38 for predicting no change", "work of separation": "an error in a change of 1.04 J/m², against a bar of 0.45 and 0.54 for predicting no change"}}, "known_limit": "Against measurements of liquid metals on crystals with a gap, this method's works of separation did worse than predicting no change. They are those of ideal, clean faces, and can be many times the measured ones, above all on diamond, SiC and nitrides. Our DFT code often warns that a k-mesh, which is shifted off Γ, lacks the crystal's symmetry. For 107 bulk crystals with that warning, the HSE06 gaps were within 0.1 eV of VASP's. Its effect on the slabs is untested.", "warnings": ["Nothing tests how far the two crystals would react in time, or whether this interface could be grown. Other faces, endings or oxygen contents can give very different values."], "substrate": {"formula": "Al2O3", "space_group": "C2/m", "lattice_lengths_A": [11.754, 2.903, 5.61], "face": "(100)", "cells_in_the_ending": 1, "outer_planes_before_relaxing": "AlO₂, Al at 0.9 Å, O₂ at 2.0 Å", "on_the_relaxed_bare_face": "each element's outermost atom lies at a depth of 0.0 Å for O and 0.3 Å for Al", "hse06_gap_eV": 6.64, "r2scan_rvv10_gap_without_spin_orbit_coupling_eV": 5.57, "spin_orbit_coupling_included": false, "bare_ionisation_energy_eV": 7.94, "bare_electron_affinity_eV": 1.3}, "film": {"formula": "ScAl3", "space_group": "Pm-3m", "lattice_lengths_A": [4.079, 4.079, 4.079], "face": "(100)", "cells_in_the_ending": 1, "outer_planes_before_relaxing": "ScAl, Al₂ at 2.0 Å", "on_the_relaxed_bare_face": "each element's outermost atom lies at a depth of 0.0 Å for Sc and 0.1 Å for Al", "note": "The lattice lengths are the unstrained crystal's, and the bare levels the strained film's.", "bare_work_function_eV": 3.74}, "fit": "2 cells of ScAl₃(100) on 2 of Al₂O₃(100), with [01-1] along [001], in 32.6 Å² and 104 atoms; the film is strained by +0.6% and −2.8% in the plane and +0.8% along its normal", "values": {"electron_barrier_eV": 1.88, "hole_barrier_eV": 4.76, "work_of_separation_J_per_m2": 0.76, "shortest_distance_across_A": 2.32, "interface_dipole_eV": 0.56}, "standard_errors": {}, "definitions": {"electron_barrier_eV": "The substrate's conduction edge less the Fermi level.", "hole_barrier_eV": "The Fermi level less the substrate's valence edge.", "work_of_separation_J_per_m2": "The energy to part the interface into two relaxed slabs, with the film still strained.", "shortest_distance_across_A": "The shortest distance between an atom of the substrate and one of the film.", "interface_dipole_eV": "How far joining raises the film's levels against the substrate's, from where a common vacuum level puts them."}, "search": ["the learned potential PET-MAD, with D3's dispersion, relaxed 32 placings of 2 pairs of endings, and has a work of separation of 0.83 J/m² for this one", "Al₂O₃ ends, before relaxing and in one cell of its face, in AlO₂, Al at 0.9 Å, O₂ at 2.0 Å", "ScAl₃ ends, before relaxing and in one cell of its face, in ScAl, Al₂ at 2.0 Å"], "other_endings": ["in the same DFT with ScAl₃ ending in Al₂, ScAl at 2.0 Å, which ranks 0.27 J/m² behind: electron barrier 1.13 eV, hole barrier 5.51 eV, dipole +2.00 eV and work of separation 0.54 J/m², with a bare work function of 4.43 eV for ScAl₃ and Al–O nearest across (its joined cell's furthest atom, of Al, moved 0.11 Å)"], "bonding": "shortest distance across 2.32 Å (Sc–O, the film's atom first); contacts within 1.17 times their covalent radii and 0.7 Å of both atoms' shortest: Sc–O 6.1 per nm² at 2.32–2.34 Å", "structure": {"cell_A": [[0.0, 5.61, 0.0], [-5.806, 0.0, 0.0], [0.0, 0.0, 48.0]], "symbols": "O O Al Al O O Al Al O O O O Al Al O O Al Al O O O O Al Al O O Al Al O O O O Al Al O O Al Al O O O O Al Al O O Al Al O O O O Al Al O O Al Al O O O O Al Al O O Al Al O O O O Al Al O O Al Al O O Al Al Sc Al Al Al Sc Al Al Al Sc Al Al Al Sc Al Al Al Sc Al Al Al Sc Al", "substrate_atoms": 80, "positions_from_the_learned_potential_A": [[-1.45, 1.14, 7.14], [-1.45, 4.31, 7.17], [-2.9, 5.53, 7.4], [-1.45, 2.72, 7.98], [-2.9, 2.7, 9.0], [-2.9, 5.56, 9.22], [-1.45, 5.52, 10.19], [-2.9, 2.8, 10.88], [-1.45, 3.97, 10.97], [-1.45, 1.45, 11.08], [-2.9, 2.64, 12.82], [-0.0, 0.11, 12.95], [-1.45, 1.28, 12.99], [-2.9, 4.16, 13.76], [-1.45, 4.11, 14.74], [-1.45, 1.41, 14.85], [-2.9, 1.36, 15.83], [-1.45, 4.23, 16.6], [-2.9, 5.41, 16.64], [-0.0, 2.88, 16.77], [-1.45, 4.06, 18.53], [-1.45, 1.53, 18.65], [-2.9, 2.71, 18.7], [-1.45, 5.59, 19.46], [-2.9, 5.54, 20.45], [-2.9, 2.83, 20.55], [-1.45, 2.78, 21.54], [-2.9, 0.05, 22.3], [-1.45, 1.23, 22.35], [-1.45, 4.31, 22.47], [-2.9, 5.48, 24.24], [-0.0, 2.96, 24.37], [-1.45, 4.13, 24.38], [-2.9, 1.4, 25.16], [-1.45, 1.37, 26.15], [-1.45, 4.24, 26.27], [-5.81, 4.18, 27.23], [-1.45, 1.4, 28.03], [-5.8, 2.6, 28.0], [-5.8, 0.08, 28.23], [-4.35, 1.14, 7.14], [-4.35, 4.31, 7.17], [-5.81, 5.53, 7.4], [-4.35, 2.72, 7.98], [-5.81, 2.7, 9.0], [-5.8, 5.56, 9.22], [-4.35, 5.52, 10.19], [-5.8, 2.8, 10.88], [-4.35, 3.97, 10.97], [-4.35, 1.45, 11.08], [-5.81, 2.64, 12.82], [-2.9, 0.11, 12.95], [-4.35, 1.28, 12.99], [0.0, 4.16, 13.76], [-4.35, 4.11, 14.74], [-4.35, 1.41, 14.85], [0.0, 1.36, 15.83], [-4.35, 4.23, 16.6], [0.0, 5.41, 16.64], [-2.9, 2.88, 16.77], [-4.35, 4.06, 18.53], [-4.35, 1.53, 18.65], [0.0, 2.71, 18.7], [-4.35, 5.59, 19.46], [0.0, 5.54, 20.45], [0.0, 2.83, 20.55], [-4.35, 2.78, 21.54], [0.0, 0.05, 22.3], [-4.35, 1.23, 22.35], [-4.35, 4.31, 22.47], [-5.81, 5.49, 24.25], [-2.9, 2.96, 24.37], [-4.35, 4.13, 24.38], [-5.8, 1.41, 25.16], [-4.35, 1.37, 26.15], [-4.35, 4.24, 26.27], [-2.9, 4.24, 27.24], [-4.35, 1.4, 28.03], [-2.9, 2.72, 28.22], [-2.9, 0.19, 28.05], [-4.34, 1.39, 40.85], [-4.34, 4.19, 40.86], [-5.8, 5.59, 38.73], [-2.89, 5.59, 38.8], [-4.34, 1.39, 36.7], [-4.34, 4.19, 36.7], [-5.79, 5.59, 34.65], [-2.89, 5.59, 34.65], [-4.34, 1.39, 32.58], [-4.34, 4.2, 32.58], [-5.79, 5.58, 30.49], [-2.89, 0.03, 30.66], [-1.44, 4.19, 40.85], [-1.44, 1.39, 40.86], [-2.89, 2.79, 38.73], [-5.79, 2.79, 38.8], [-1.44, 4.19, 36.7], [-1.44, 1.38, 36.7], [-2.89, 2.79, 34.65], [-5.79, 2.79, 34.64], [-1.44, 4.2, 32.58], [-1.44, 1.39, 32.58], [-2.89, 2.81, 30.49], [-5.8, 2.75, 30.68]], "relaxed_positions_A": [[-1.45, 1.14, 7.14], [-1.45, 4.31, 7.17], [-2.9, 5.53, 7.4], [-1.45, 2.72, 7.98], [-2.9, 2.7, 9.0], [-2.9, 5.56, 9.22], [-1.45, 5.52, 10.19], [-2.9, 2.8, 10.88], [-1.45, 3.97, 10.97], [-1.45, 1.45, 11.08], [-2.9, 2.64, 12.82], [0.0, 0.11, 12.95], [-1.45, 1.28, 12.99], [-2.9, 4.16, 13.76], [-1.45, 4.11, 14.74], [-1.45, 1.41, 14.85], [-2.9, 1.36, 15.83], [-1.45, 4.23, 16.6], [-2.9, 5.41, 16.64], [0.0, 2.88, 16.77], [-1.45, 4.06, 18.53], [-1.45, 1.53, 18.65], [-2.9, 2.71, 18.7], [-1.45, 5.59, 19.46], [-2.9, 5.54, 20.45], [-2.9, 2.83, 20.55], [-1.45, 2.78, 21.54], [-2.9, 0.05, 22.3], [-1.45, 1.23, 22.35], [-1.45, 4.31, 22.47], [-2.9, 5.48, 24.23], [0.0, 2.96, 24.34], [-1.45, 4.13, 24.4], [-2.9, 1.4, 25.15], [-1.45, 1.37, 26.13], [-1.45, 4.23, 26.27], [-5.8, 4.19, 27.26], [-1.45, 1.4, 27.99], [-5.8, 2.59, 27.97], [-5.8, 0.09, 28.26], [-4.35, 1.14, 7.14], [-4.35, 4.31, 7.17], [-5.81, 5.53, 7.4], [-4.35, 2.72, 7.98], [-5.81, 2.7, 9.0], [-5.8, 5.56, 9.22], [-4.35, 5.52, 10.19], [-5.8, 2.8, 10.88], [-4.35, 3.97, 10.97], [-4.35, 1.45, 11.08], [-5.81, 2.64, 12.82], [-2.9, 0.11, 12.95], [-4.35, 1.28, 12.99], [0.0, 4.16, 13.76], [-4.35, 4.11, 14.74], [-4.35, 1.41, 14.85], [0.0, 1.36, 15.83], [-4.35, 4.23, 16.6], [0.0, 5.41, 16.64], [-2.9, 2.88, 16.77], [-4.35, 4.06, 18.53], [-4.35, 1.53, 18.65], [0.0, 2.71, 18.7], [-4.35, 5.59, 19.46], [0.0, 5.54, 20.45], [0.0, 2.83, 20.55], [-4.35, 2.78, 21.54], [0.0, 0.05, 22.3], [-4.35, 1.23, 22.35], [-4.35, 4.31, 22.47], [-5.81, 5.49, 24.23], [-2.9, 2.95, 24.35], [-4.35, 4.13, 24.4], [-5.8, 1.42, 25.16], [-4.35, 1.37, 26.13], [-4.35, 4.23, 26.27], [-2.9, 4.24, 27.26], [-4.35, 1.4, 27.99], [-2.9, 2.71, 28.24], [-2.9, 0.21, 28.0], [-4.35, 1.4, 41.04], [-4.35, 4.2, 41.05], [-5.8, 5.6, 38.92], [-2.9, 5.6, 38.98], [-4.35, 1.4, 36.88], [-4.35, 4.2, 36.88], [-5.8, 5.59, 34.83], [-2.9, 5.61, 34.83], [-4.35, 1.4, 32.76], [-4.35, 4.2, 32.73], [-5.8, 5.6, 30.58], [-2.9, 0.04, 30.84], [-1.45, 4.2, 41.04], [-1.45, 1.4, 41.05], [-2.9, 2.8, 38.92], [-5.8, 2.8, 38.98], [-1.45, 4.2, 36.88], [-1.44, 1.4, 36.88], [-2.9, 2.81, 34.83], [-5.8, 2.79, 34.83], [-1.45, 4.2, 32.73], [-1.45, 1.4, 32.76], [-2.9, 2.81, 30.58], [-5.8, 2.76, 30.84]], "largest_force_eV_per_A": 0.061}, "run_times": ["structure search with the learned potential PET-MAD and D3 (104 atoms): 175 s on 16 vCPUs (AMD EPYC).", "r²SCAN+rVV10 potentials and edges of a bulk crystal in our DFT code (10 atoms): 5 s on 16 vCPUs (Intel Xeon).", "HSE06 band edges of a bulk crystal in our DFT code (10 atoms): 27 s on 16 vCPUs (Intel Xeon).", "r²SCAN+rVV10 relaxation of a slab in our DFT code, 5 runs (24 to 104 atoms): 37 to 223 s each on 16 vCPUs (AMD EPYC, Intel Xeon).", "r²SCAN+rVV10 single point of a slab in our DFT code, 5 runs (24 to 104 atoms): 9 to 245 s each on 16 vCPUs (AMD EPYC, Intel Xeon)."]}